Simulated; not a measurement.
{"series": "Competing phases: perovskite SrTiO₃ with n times 1 Ti for Sr and 1 Sr vacancy, in the lowest arrangement found, stress-free", "what_changes": "the share", "about": "These values are gathered from the members' own records, and the series may have further members that aren't given here. A pair of members is compared in the methods that have both. The methods disagree on it if two put it in opposite orders, each by more than any stated margin, and it's otherwise too close to tell if one is within that margin. Signs are counted likewise. A percentage is null where the mean size is within the margin. Agreement between methods doesn't show that they're right.", "quantities": [{"quantity": "its energy over the compounds into which it could split, in meV per formula unit", "methods_and_checks": ["DFT in VASP at 0 K, in small ordered cells, from structures that the learned potential PET-MAD proposed. Each functional has its own relaxations, but for HSE06, which is on the r²SCAN+rVV10 structures. For such cells it has no check against measurements. A doped cell is one arrangement in one shape of cell, either of which can decide the sign of a change."], "members": [{"member": "n = 1 in 8 formula units, Sr₆Ti₉O₂₄", "r²SCAN+rVV10": 335.6, "PBEsol": 258.5, "LDA": 291.9, "HSE06": 284.4}, {"member": "n = 1 in 4 formula units, Sr₂Ti₅O₁₂", "note": "The perovskite cell ends in another form in the LDA than in r²SCAN+rVV10 and PBEsol, so their values are for different structures, in which some distances differ by about 0.5 Å or more, even at one volume.", "r²SCAN+rVV10": 467.8, "PBEsol": 337.5, "LDA": 411.8, "HSE06": 331.5}], "agreement": {"margin": 1.5, "all methods": {"on_each_member's_sign": {"agree": 2, "disagree": 0}, "on_each_pair's_order": {"agree": 1, "disagree": 0}}, "PBEsol against r²SCAN+rVV10": {"on_each_member's_sign": {"agree": 2, "disagree": 0}, "on_each_pair's_order": {"agree": 1, "disagree": 0}, "mean_difference": -104.0, "mean_absolute_difference_as_percent_of_the_mean_size": 25.8, "mean_absolute_difference_in_changes_between_members_as_percent_of_their_mean_size": 40.2}, "LDA against r²SCAN+rVV10": {"on_each_member's_sign": {"agree": 2, "disagree": 0}, "on_each_pair's_order": {"agree": 1, "disagree": 0}, "mean_difference": -49.9, "mean_absolute_difference_as_percent_of_the_mean_size": 12.4, "mean_absolute_difference_in_changes_between_members_as_percent_of_their_mean_size": 9.3}, "HSE06 against r²SCAN+rVV10": {"on_each_member's_sign": {"agree": 2, "disagree": 0}, "on_each_pair's_order": {"agree": 1, "disagree": 0}, "mean_difference": -93.8, "mean_absolute_difference_as_percent_of_the_mean_size": 23.3, "mean_absolute_difference_in_changes_between_members_as_percent_of_their_mean_size": 64.4}}}]}